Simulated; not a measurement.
{"material": "R-3m MgAl₂Se₄(0001) on P6₃/mmc InGaO₃(0001)", "family": "junctions of semiconductors and insulators", "design": {"substrate": "InGaO3", "film": "MgAl2Se4", "fit": 1}, "method": "One abrupt interface between two stoichiometric slabs in vacuum, at 0 K, with the film strained to the substrate. Indices are on the axes of each space group's standard setting. Each crystal was relaxed beforehand in r²SCAN+rVV10 in VASP. The learned potential PET-MAD ranked its faces and endings, and with D3 chose the arrangement, and but for magnetic metals and some other magnets set the film's thinning and inner displacements and each slab's far face, which DFT holds as they are. r²SCAN+rVV10 in our DFT code (PAW, 480 eV, dipole correction) relaxed up to 6 Å on each side of the interface, and the same atoms of each slab alone, for up to three pairs of endings. The values are those of the pair with the highest work of separation less the cost of its two cuts, which is the potential's less what the bare slabs gain in DFT. Band edges are those of the unstrained bulk crystals in HSE06, plus any spin–orbit shift from r²SCAN in VASP, lined up by the atoms' potentials in each slab's middle, and followed to the interface along any field there.", "check_against_measurements": {"summary": "The valence offsets were compared with published measurements on 103 pairs, whatever face was measured, and the conduction offsets on 40, many of them derived from measured gaps. They were 0.91 and 0.93 eV off (root mean square). Half of the valence offsets were within 0.38 eV, but 19 missed by over 1 eV, and the worst by 3.9 eV. Sorted afterwards, those with a face that is said to be made neutral by a partly filled plane, or with a warning of a field, did no better than predicting no change, and those with a gap of over 6 eV were about 1.2 eV off. The work and the dipole are unchecked. About a fifth of the library was added after this comparison: most of its magnets, ordered alloys and semimetals, every crystal of over 24 atoms, and those with Pr, Nd or a noble gas.", "properties": {"valence offset": {"bar": "missed, with a mean error in a change of 0.92 eV, against a bar of 0.35 and 1.76 for predicting no change", "least_change_taken_as_resolved": "0.95 eV"}, "conduction offset": {"bar": "missed, with a mean error in a change of 0.70 eV, against a bar of 0.35 and 1.42 for predicting no change", "least_change_taken_as_resolved": "0.95 eV"}}}, "known_limit": "Our DFT code often warns that a k-mesh, which is shifted off Γ, lacks the crystal's symmetry. For 107 bulk crystals with that warning, the HSE06 gaps were within 0.1 eV of VASP's. Its effect on the slabs is untested.", "warnings": ["Nothing tests how far the two crystals would react in time, or whether this interface could be grown. Other faces, endings or oxygen contents can give very different values."], "caution": "Some of these results are doubtful; see the notes after them.", "substrate": {"formula": "InGaO3", "space_group": "P6_3/mmc", "lattice_lengths_A": [3.322, 3.322, 12.027], "face": "(0001)", "cells_in_the_ending": 2, "outer_planes_before_relaxing": "GaO, O₂ at 2.0 Å", "on_the_relaxed_bare_face": "each element's outermost atom lies at a depth of 0.0 Å for O, 0.7 Å for Ga and 3.5 Å for In", "hse06_gap_eV": 3.3, "r2scan_rvv10_gap_without_spin_orbit_coupling_eV": 2.19, "spin_orbit_coupling_included": true, "bare_ionisation_energy_eV": 8.01, "bare_electron_affinity_eV": 4.71}, "film": {"formula": "MgAl2Se4", "space_group": "R-3m", "lattice_lengths_A": [3.874, 3.874, 38.571], "face": "(0001)", "cells_in_the_ending": 1, "outer_planes_before_relaxing": "Se, Al at 1.1 Å", "on_the_relaxed_bare_face": "each element's outermost atom lies at a depth of 0.0 Å for Se, 1.1 Å for Al and 4.8 Å for Mg", "note": "The lattice lengths are the unstrained crystal's, and the bare levels the strained film's.", "hse06_gap_eV": 1.96, "r2scan_rvv10_gap_without_spin_orbit_coupling_eV": 1.75, "spin_orbit_coupling_included": true, "bare_ionisation_energy_eV": 5.33, "bare_electron_affinity_eV": 3.37}, "fit": "3 cells of MgAl₂Se₄(0001) on 4 of InGaO₃(0001), with [1-100] along [11-20], in 38.2 Å² and 102 atoms; the film is strained by −1.0% and −1.0% in the plane and +0.9% along its normal", "values": {"valence_offset_eV": 2.45, "conduction_offset_eV": 1.11, "work_of_separation_J_per_m2": 0.24, "shortest_distance_across_A": 3.19, "interface_dipole_eV": -0.23, "alignment": "staggered (type II), with the lower conduction edge in InGaO₃ and the higher valence edge in MgAl₂Se₄"}, "standard_errors": {}, "definitions": {"valence_offset_eV": "The film's valence edge less the substrate's.", "conduction_offset_eV": "The film's conduction edge less the substrate's.", "work_of_separation_J_per_m2": "The energy to part the interface into two relaxed slabs, with the film still strained.", "shortest_distance_across_A": "The shortest distance between an atom of the substrate and one of the film.", "interface_dipole_eV": "How far joining raises the film's levels against the substrate's, from where a common vacuum level puts them."}, "search": ["the learned potential PET-MAD, with D3's dispersion, relaxed 32 placings, and has a work of separation of 0.28 J/m² for this one", "InGaO₃(0001) is made neutral by a partly filled outer plane, and ends, before relaxing and in 2 cells of its face, in GaO, O₂ at 2.0 Å", "MgAl₂Se₄ ends, before relaxing and in one cell of its face, in Se, Al at 1.1 Å"], "other_endings": [], "bonding": "shortest distance across 3.19 Å (Se–O, the film's atom first); contacts within 1.17 times their covalent radii and 0.7 Å of both atoms' shortest: none", "structure": {"cell_A": [[-6.643, 0.0, 0.0], [3.322, -5.753, 0.0], [0.0, 0.0, 57.6]], "symbols": "Ga O O O In In O O Ga O Ga O O O In In O O Ga O Ga O O O In In O O O Ga Ga O O O In In O O Ga O Ga O O O In In O O Ga O Ga O O O In In O O O Ga Se Al Se Mg Se Al Se Se Al Se Mg Se Al Se Se Al Se Mg Se Al Se Se Al Se Mg Se Al Se Se Al Se Mg Se Al Se Se Al Se Mg Se Al Se", "substrate_atoms": 60, "positions_from_the_learned_potential_A": [[-1.29, -4.58, 7.34], [-2.06, -3.11, 6.64], [-0.04, -1.94, 9.2], [-1.62, -4.77, 9.12], [1.62, -2.9, 10.16], [-1.63, -2.86, 10.31], [-1.67, -0.96, 11.32], [-3.31, -3.83, 11.24], [-1.66, -0.96, 13.24], [1.66, -2.88, 13.24], [-3.32, -3.84, 13.24], [-1.66, -2.88, 13.24], [-1.66, -0.96, 15.19], [-3.32, -3.84, 15.19], [1.66, -2.88, 16.24], [-1.66, -2.88, 16.24], [-0.0, -1.92, 17.29], [-1.66, -4.79, 17.29], [-0.0, -1.92, 19.25], [1.66, -2.88, 19.25], [-1.66, -4.79, 19.25], [-1.66, -2.88, 19.25], [0.0, -1.92, 21.17], [-1.66, -4.8, 21.25], [1.63, -2.89, 22.14], [-1.62, -2.85, 22.35], [-1.6, -0.92, 23.3], [-3.38, -3.87, 23.37], [-4.8, -2.77, 25.81], [-3.91, -4.17, 25.08], [-2.95, -1.71, 7.34], [-3.72, -0.23, 6.64], [1.62, -4.82, 9.2], [-3.28, -1.89, 9.12], [-0.04, -0.02, 10.16], [0.03, -5.73, 10.31], [-0.01, -3.84, 11.32], [-4.97, -0.95, 11.24], [-0.0, -3.84, 13.24], [0.0, 0.0, 13.24], [-4.98, -0.96, 13.24], [-3.32, 0.0, 13.24], [-0.0, -3.84, 15.19], [-4.98, -0.96, 15.19], [0.0, 0.0, 16.24], [-3.32, 0.0, 16.24], [1.66, -4.79, 17.29], [-3.32, -1.92, 17.29], [1.66, -4.79, 19.25], [0.0, 0.0, 19.25], [-3.32, -1.92, 19.25], [-3.32, 0.0, 19.25], [1.66, -4.79, 21.17], [-3.32, -1.92, 21.25], [-0.03, -0.02, 22.15], [0.04, -5.73, 22.34], [0.06, -3.8, 23.3], [-5.04, -0.99, 23.37], [-3.15, -5.64, 25.81], [-5.54, -1.28, 25.1], [0.51, -2.91, 50.96], [-0.6, -0.98, 49.88], [-0.59, -0.97, 47.6], [0.51, -2.89, 46.17], [-5.03, -0.97, 44.72], [-1.7, -2.89, 42.44], [0.51, -2.89, 41.37], [-5.03, -0.97, 38.0], [0.51, -2.89, 36.92], [0.51, -2.89, 34.64], [-1.7, -2.89, 33.2], [-0.6, -0.97, 31.75], [-0.61, -0.97, 29.46], [-1.71, -2.89, 28.39], [-2.81, -4.82, 50.96], [-3.92, -2.9, 49.88], [-3.92, -2.89, 47.6], [-2.81, -4.8, 46.17], [-1.7, -2.89, 44.72], [1.62, -4.8, 42.44], [-2.81, -4.8, 41.37], [-1.7, -2.89, 38.0], [-2.81, -4.8, 36.92], [-2.81, -4.8, 34.64], [1.62, -4.8, 33.2], [-3.91, -2.89, 31.75], [-3.92, -2.89, 29.46], [1.6, -4.81, 28.42], [-2.81, -0.99, 50.96], [-0.6, -4.82, 49.88], [-0.59, -4.8, 47.6], [-2.81, -0.97, 46.17], [1.62, -4.8, 44.72], [-5.02, -0.97, 42.44], [-2.81, -0.97, 41.37], [1.62, -4.8, 38.0], [-2.81, -0.97, 36.92], [-2.81, -0.97, 34.64], [-5.03, -0.97, 33.2], [-0.6, -4.8, 31.77], [-0.6, -4.79, 29.48], [-5.02, -0.96, 28.45]], "relaxed_positions_A": [[-1.29, -4.58, 7.34], [-2.06, -3.11, 6.64], [-0.04, -1.94, 9.2], [-1.62, -4.77, 9.12], [1.62, -2.9, 10.16], [-1.63, -2.86, 10.31], [-1.67, -0.96, 11.32], [-3.31, -3.83, 11.24], [-1.66, -0.96, 13.24], [1.66, -2.88, 13.24], [-3.32, -3.84, 13.24], [-1.66, -2.88, 13.24], [-1.66, -0.96, 15.19], [-3.32, -3.84, 15.19], [1.66, -2.88, 16.24], [-1.66, -2.88, 16.24], [0.0, -1.92, 17.29], [-1.66, -4.79, 17.29], [0.0, -1.92, 19.25], [1.66, -2.88, 19.25], [-1.66, -4.79, 19.25], [-1.66, -2.88, 19.25], [0.0, -1.92, 21.17], [-1.66, -4.8, 21.25], [1.63, -2.89, 22.15], [-1.62, -2.85, 22.35], [-1.61, -0.93, 23.3], [-3.38, -3.87, 23.36], [-4.79, -2.77, 25.78], [-3.91, -4.17, 25.08], [-2.95, -1.71, 7.34], [-3.72, -0.23, 6.64], [1.62, -4.82, 9.2], [-3.28, -1.89, 9.12], [-0.04, -0.02, 10.16], [0.03, -5.73, 10.31], [-0.01, -3.84, 11.32], [-4.97, -0.95, 11.24], [0.0, -3.84, 13.24], [0.0, 0.0, 13.24], [-4.98, -0.96, 13.24], [-3.32, 0.0, 13.24], [0.0, -3.84, 15.19], [-4.98, -0.96, 15.19], [0.0, 0.0, 16.24], [-3.32, 0.0, 16.24], [1.66, -4.79, 17.29], [-3.32, -1.92, 17.29], [1.66, -4.79, 19.25], [0.0, 0.0, 19.25], [-3.32, -1.92, 19.25], [-3.32, 0.0, 19.25], [1.66, -4.79, 21.16], [-3.32, -1.92, 21.25], [-0.03, -0.02, 22.15], [0.04, -5.73, 22.35], [0.06, -3.81, 23.3], [-5.04, -0.99, 23.37], [-3.14, -5.64, 25.78], [-5.53, -1.27, 25.1], [0.51, -2.91, 50.95], [-0.6, -0.99, 49.86], [-0.59, -0.97, 47.59], [0.51, -2.89, 46.15], [-5.03, -0.97, 44.71], [-1.7, -2.89, 42.42], [0.51, -2.89, 41.35], [-5.02, -0.97, 37.98], [0.51, -2.89, 36.91], [0.51, -2.89, 34.62], [-1.7, -2.89, 33.18], [-0.6, -0.97, 31.72], [-0.61, -0.97, 29.44], [-1.7, -2.89, 28.35], [-2.81, -4.83, 50.95], [-3.92, -2.9, 49.86], [-3.92, -2.89, 47.59], [-2.81, -4.81, 46.15], [-1.7, -2.89, 44.71], [1.62, -4.81, 42.42], [-2.81, -4.81, 41.35], [-1.7, -2.89, 37.98], [-2.81, -4.81, 36.91], [-2.81, -4.81, 34.62], [1.62, -4.81, 33.18], [-3.91, -2.89, 31.72], [-3.91, -2.89, 29.44], [1.6, -4.81, 28.38], [-2.81, -0.99, 50.95], [-0.6, -4.82, 49.86], [-0.59, -4.81, 47.59], [-2.81, -0.97, 46.15], [1.62, -4.81, 44.71], [-5.02, -0.97, 42.42], [-2.81, -0.97, 41.35], [1.62, -4.81, 37.98], [-2.81, -0.97, 36.91], [-2.81, -0.97, 34.62], [-5.02, -0.97, 33.18], [-0.6, -4.8, 31.74], [-0.6, -4.79, 29.46], [-5.01, -0.96, 28.42]], "largest_force_eV_per_A": 0.035}, "notes_on_the_results": {"warnings": ["InGaO₃'s bare levels, and so the dipole, are those of its partly filled plane, and may be far from a real surface's. So may the line-up, where the crystals hardly bond."]}, "run_times": ["structure search with the learned potential PET-MAD and D3 (102 atoms): 138 s on 16 vCPUs (Intel Xeon).", "r²SCAN+rVV10 potentials and edges of a bulk crystal in our DFT code, 2 runs (7 to 10 atoms): 6 to 10 s each on 16 vCPUs (AMD EPYC).", "HSE06 band edges of a bulk crystal in our DFT code, 2 runs (7 to 10 atoms): 8 to 10 s each on 16 vCPUs (AMD EPYC).", "r²SCAN+rVV10 relaxation of a slab in our DFT code, 3 runs (42 to 102 atoms): 77 to 472 s each on 16 vCPUs (AMD EPYC, Intel Xeon).", "r²SCAN+rVV10 single point of a slab in our DFT code, 3 runs (42 to 102 atoms): 29 to 185 s each on 16 vCPUs (AMD EPYC, Intel Xeon)."]}